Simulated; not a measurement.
{"series": "Adsorption of ammonia and the primary amines, RNH2, on a free monolayer of MoS₂", "what_changes": "the group R", "about": "These values are gathered from the members' own records, and the series may have further members that aren't given here. A pair of members is compared in the methods that have both. The methods disagree on it if two put it in opposite orders, each by more than any stated margin, and it's otherwise too close to tell if one is within that margin. Signs are counted likewise. A percentage is null where the mean size is within the margin. Agreement between methods doesn't show that they're right.", "quantities": [{"quantity": "adsorption energy, in eV", "methods_and_checks": ["Plane-wave PAW DFT, with one adsorbate in a periodic slab's cell. A learned potential proposed the poses, r²SCAN+rVV10 relaxed the best, and the other functionals took its lowest structure, which they relaxed again on metals and left as it was elsewhere, so another form may be lower in them. Each value is for the lowest structure found in which the adsorbate stays whole, counted from the clean slab and the free adsorbate, and is negative for binding. A member that reacted in every start, or in effect in its lowest structure, is missing. Reactions weren't searched for and no barrier was calculated, so a member with no remark on a lower product may be only metastable too. Members can also differ in their cell, as each one's coverage shows, and unlike surfaces in their slab's thickness and in how fully they're ended."], "members": [{"member": "NH3", "note": "0.7 per nm²; no bond to the surface; its class is unchecked against measurements", "r²SCAN+rVV10": -0.17, "rev-vdW-DF2": -0.17, "RPBE-D3": -0.15, "HSE06-D3": -0.19, "ωB97M-V": -0.18}, {"member": "EtNH2", "note": "0.7 per nm²; no bond to the surface; its class is unchecked against measurements", "r²SCAN+rVV10": -0.32, "rev-vdW-DF2": -0.32, "RPBE-D3": -0.33, "HSE06-D3": -0.4, "ωB97M-V": -0.35}, {"member": "tBuNH2", "note": "0.7 per nm²; no bond to the surface; its class is unchecked against measurements", "r²SCAN+rVV10": -0.38, "rev-vdW-DF2": -0.37, "RPBE-D3": -0.39, "HSE06-D3": -0.48, "ωB97M-V": -0.43}, {"member": "aniline", "note": "0.7 per nm²; no bond to the surface; its class is unchecked against measurements", "r²SCAN+rVV10": -0.64, "rev-vdW-DF2": -0.61, "RPBE-D3": -0.68, "HSE06-D3": -0.85, "ωB97M-V": -0.75}], "agreement": {"margin": 0.05, "all methods": {"on_each_member's_sign": {"agree": 4, "disagree": 0}, "on_each_pair's_order": {"agree": 5, "disagree": 0, "too_close_to_tell": 1}}, "rev-vdW-DF2 against r²SCAN+rVV10": {"on_each_member's_sign": {"agree": 4, "disagree": 0}, "on_each_pair's_order": {"agree": 5, "disagree": 0, "too_close_to_tell": 1}, "mean_difference": 0.01, "mean_absolute_difference_as_percent_of_the_mean_size": 2.6, "mean_absolute_difference_in_changes_between_members_as_percent_of_their_mean_size": 6.8}, "RPBE-D3 against r²SCAN+rVV10": {"on_each_member's_sign": {"agree": 4, "disagree": 0}, "on_each_pair's_order": {"agree": 6, "disagree": 0}, "mean_difference": -0.01, "mean_absolute_difference_as_percent_of_the_mean_size": 5.3, "mean_absolute_difference_in_changes_between_members_as_percent_of_their_mean_size": 12.2}, "HSE06-D3 against r²SCAN+rVV10": {"on_each_member's_sign": {"agree": 4, "disagree": 0}, "on_each_pair's_order": {"agree": 6, "disagree": 0}, "mean_difference": -0.102, "mean_absolute_difference_as_percent_of_the_mean_size": 27.2, "mean_absolute_difference_in_changes_between_members_as_percent_of_their_mean_size": 40.1}, "ωB97M-V against r²SCAN+rVV10": {"on_each_member's_sign": {"agree": 4, "disagree": 0}, "on_each_pair's_order": {"agree": 6, "disagree": 0}, "mean_difference": -0.05, "mean_absolute_difference_as_percent_of_the_mean_size": 13.2, "mean_absolute_difference_in_changes_between_members_as_percent_of_their_mean_size": 21.8}}}]}